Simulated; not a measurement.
{"material": "amorphous Si₄₈La₄₇Ti₅ oxide", "family": "silicate, aluminate and oxynitride glasses", "design": {"Al": 0, "Mg": 0, "Sr": 0, "La": 47, "Y": 0, "Sc": 0, "Ta": 0, "Ti": 5, "nitrogen": 0}, "nominal_atomic_percent": {"Si": 17.36, "La": 17.0, "Ti": 1.81, "O": 63.83}, "method": "One small cell of this glass, which a learned potential quenched from the melt. r²SCAN in the DFT code relaxed the atoms without spin, in a cell whose volume the potential had set, and HSE06 was run on the result. A gap lies between a cell's highest filled and lowest empty levels at Γ, so tail and defect states count. The formation energy is from the elements' crystals and O₂ and N₂ molecules, with no correction. The quench is many orders of magnitude faster than any real melt's, and the glass has no hydrogen or pores, so a deposited film may be denser or lighter. This composition may crystallise or unmix when it is really melted.", "check_against_measurements": "None of these values has been checked against measurements.", "atoms_in_the_cell": {"La": 14, "O": 51, "Si": 14, "Ti": 1}, "shows_crystalline_order": false, "formation_energy_ev_per_atom": -3.356, "r2scan_gap_ev": 3.931, "hse06_gap_ev": 5.274, "relaxation": {"converged": true, "steps": 5, "energy_change_ev": -0.098, "largest_force_left_ev_per_angstrom": 0.05}, "structure_from_the_learned_potential": {"cubic_cell_side_angstrom": 10.561, "positions_angstrom": {"La": [[3.684, 2.845, 3.466], [7.873, 3.4, 3.164], [9.997, 0.108, 0.584], [0.583, 8.056, 7.119], [6.986, 9.648, 7.221], [6.252, 10.294, 3.193], [1.834, 3.545, 0.329], [8.127, 2.989, 8.759], [4.875, 6.522, 1.808], [6.305, 5.941, 5.738], [2.282, 4.561, 7.054], [8.687, 7.342, 2.929], [4.318, 1.001, 9.11], [1.748, 9.097, 3.388]], "O": [[6.385, 6.729, 3.502], [0.034, 8.263, 1.609], [9.313, 1.819, 2.357], [0.323, 5.635, 6.135], [6.261, 1.549, 7.312], [4.541, 5.609, 7.271], [3.543, 9.387, 9.089], [0.556, 3.154, 8.061], [9.624, 1.106, 8.882], [4.092, 9.858, 4.071], [3.544, 4.427, 9.367], [6.477, 9.898, 9.502], [8.714, 5.551, 4.525], [1.505, 1.372, 9.83], [8.678, 5.35, 1.618], [10.173, 3.434, 4.44], [10.259, 0.416, 4.642], [8.699, 5.566, 9.453], [1.533, 2.817, 2.541], [7.894, 9.578, 1.272], [6.082, 1.822, 2.246], [7.217, 1.615, 4.832], [3.982, 2.32, 0.81], [2.464, 8.61, 5.726], [2.262, 1.593, 4.915], [2.941, 4.905, 2.093], [7.321, 7.181, 7.745], [10.327, 8.369, 4.624], [7.146, 7.451, 10.454], [2.255, 7.047, 8.327], [7.978, 9.368, 4.398], [0.027, 8.48, 9.562], [7.452, 3.749, 6.629], [0.345, 5.998, 0.222], [4.427, 6.899, 9.721], [6.235, 5.225, 9.237], [5.437, 8.883, 1.302], [3.806, 0.089, 6.561], [2.955, 7.093, 3.266], [1.244, 0.628, 7.269], [0.614, 5.724, 3.504], [5.798, 4.216, 1.655], [2.28, 7.794, 0.3], [6.316, 2.385, 10.158], [5.286, 8.508, 6.032], [9.856, 3.574, 0.039], [9.227, 9.523, 6.677], [0.952, 0.34, 2.258], [3.193, 2.359, 7.35], [5.411, 3.437, 5.153], [2.804, 4.756, 4.668]], "Si": [[3.93, 9.292, 5.612], [9.432, 9.681, 5.065], [7.347, 6.452, 9.169], [0.638, 7.635, 0.23], [2.567, 1.184, 6.431], [4.64, 5.484, 8.872], [0.591, 1.589, 8.477], [9.51, 5.111, 0.274], [2.264, 5.635, 3.405], [3.118, 7.891, 9.423], [5.556, 2.749, 0.976], [10.257, 5.04, 4.754], [6.701, 9.018, 0.283], [6.516, 2.531, 5.994]], "Ti": [[0.263, 1.79, 3.391]]}}, "structure_relaxed_by_dft": {"cubic_cell_side_angstrom": 10.561, "positions_angstrom": {"La": [[3.665, 2.836, 3.5], [7.855, 3.421, 3.194], [10.016, 0.082, 0.566], [0.57, 8.049, 7.112], [6.974, 9.669, 7.219], [6.259, 10.294, 3.204], [1.83, 3.538, 0.342], [8.152, 3.0, 8.736], [4.864, 6.509, 1.774], [6.305, 5.913, 5.728], [2.281, 4.56, 7.076], [8.691, 7.334, 2.933], [4.307, 1.006, 9.133], [1.722, 9.105, 3.395]], "O": [[6.38, 6.676, 3.486], [0.063, 8.252, 1.616], [9.302, 1.825, 2.35], [0.322, 5.626, 6.153], [6.26, 1.58, 7.334], [4.542, 5.61, 7.263], [3.498, 9.388, 9.093], [0.591, 3.159, 8.083], [9.631, 1.124, 8.874], [4.066, 9.876, 4.054], [3.553, 4.451, 9.383], [6.475, 9.891, 9.506], [8.721, 5.584, 4.538], [1.498, 1.365, 9.842], [8.659, 5.363, 1.603], [10.145, 3.448, 4.443], [10.243, 0.396, 4.614], [8.698, 5.582, 9.445], [1.51, 2.822, 2.546], [7.901, 9.563, 1.274], [6.073, 1.833, 2.258], [7.166, 1.547, 4.848], [3.987, 2.299, 0.781], [2.457, 8.62, 5.721], [2.233, 1.589, 4.932], [2.951, 4.898, 2.105], [7.333, 7.198, 7.751], [10.328, 8.356, 4.642], [7.147, 7.454, 10.462], [2.238, 7.03, 8.32], [7.973, 9.318, 4.412], [0.026, 8.467, 9.574], [7.522, 3.72, 6.577], [0.347, 5.985, 0.221], [4.447, 6.932, 9.686], [6.24, 5.236, 9.227], [5.436, 8.893, 1.294], [3.816, 0.089, 6.552], [2.977, 7.095, 3.257], [1.259, 0.622, 7.29], [0.636, 5.738, 3.53], [5.758, 4.223, 1.633], [2.289, 7.769, 0.291], [6.33, 2.388, 10.167], [5.293, 8.53, 5.995], [9.846, 3.577, 0.026], [9.221, 9.555, 6.68], [0.934, 0.354, 2.241], [3.211, 2.356, 7.366], [5.469, 3.46, 5.13], [2.823, 4.769, 4.686]], "Si": [[3.925, 9.298, 5.593], [9.425, 9.668, 5.068], [7.345, 6.467, 9.176], [0.649, 7.621, 0.236], [2.57, 1.183, 6.448], [4.649, 5.502, 8.864], [0.602, 1.593, 8.484], [9.502, 5.115, 0.266], [2.284, 5.64, 3.417], [3.11, 7.882, 9.404], [5.554, 2.747, 0.978], [10.26, 5.048, 4.766], [6.703, 9.021, 0.287], [6.535, 2.522, 5.992]], "Ti": [[0.242, 1.789, 3.383]]}}, "run_times": ["a learned potential's quench at 7 K/ps in LAMMPS, 4 melts to a run, 4 runs (398 to 401 atoms): 3,595 to 5,019 s each on 4 vCPUs (AMD EPYC).", "a learned potential's quench of 6 small cells in LAMMPS (80 atoms): 300 s on 4 vCPUs (AMD EPYC).", "r²SCAN relaxation, 6 runs (78 to 83 atoms): 42 to 97 s each on 16 vCPUs (AMD EPYC, Intel Xeon).", "r²SCAN single point, 6 runs (78 to 83 atoms): 9 to 14 s each on 16 vCPUs (AMD EPYC).", "HSE06 single point, 6 runs (78 to 83 atoms): 18 to 38 s each on 16 vCPUs (AMD EPYC)."]}